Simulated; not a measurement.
{"material": "P6/mmm LaCu₂(10-11) on P2₁/c Ca₃WO₆(10-1)", "family": "metals on semiconductors and insulators", "design": {"substrate": "Ca3WO6", "film": "LaCu2", "fit": 1}, "method": "One abrupt interface between two stoichiometric slabs in vacuum, at 0 K, with the film strained to the substrate. Indices are on the axes of each space group's standard setting. Each crystal was relaxed beforehand in r²SCAN+rVV10 in VASP. The learned potential PET-MAD ranked its faces and endings, and with D3 chose the arrangement, and but for magnetic metals and some other magnets set the film's thinning and inner displacements and each slab's far face, which DFT holds as they are. r²SCAN+rVV10 in our DFT code (PAW, 480 eV, dipole correction) relaxed up to 6 Å on each side of the interface, and the same atoms of each slab alone, for up to three pairs of endings. The values are those of the pair with the highest work of separation less the cost of its two cuts, which is the potential's less what the bare slabs gain in DFT. Band edges are those of the unstrained bulk crystals in HSE06, plus any spin–orbit shift from r²SCAN in VASP, lined up by the atoms' potentials in each slab's middle, and followed to the interface along any field there.", "check_against_measurements": {"summary": "The barriers were compared with published measurements on 249 pairs, whatever face was measured and with a pair's two barriers related by its measured gap, and were 0.45 eV off for electrons and 0.53 for holes (root mean square), with the largest misses on wide gaps. Their differences between two substrates under one metal beat predicting none, though for electrons only narrowly without the gaps of over 5 eV, but those between two metals on one substrate didn't: they were 0.44 eV off against 0.38, though 70% of those measured at 0.2 eV or more had the right sign. The works were compared with those of 62 pairs, mostly from liquid drops on ceramics or glass and then raised by 28% (the median by which the solid metals' calculated surface energies exceed their liquids' measured surface tensions), and were 0.76 J/m² too high on average, most of all on nitrides, SiC and diamond, and their differences were worse than predicting none (1.04 against 0.54 J/m²). The dipole is unchecked. Where two metals' barriers were calculated to differ by 0.65 eV or more, the measured difference was typically a third of that, so a ranking of metals is the calculation's, and may not hold in real contacts. The 25 electron barriers that were calculated at 0.6 eV or less, with 1.5 eV or more for holes, were 0.5 eV too low on average. About a fifth of the library was added after this comparison: most of its magnets, ordered alloys and semimetals, every crystal of over 24 atoms, and those with Pr, Nd or a noble gas. Eleven electron barriers with those metals, seven of them Cr's, were then 0.77 eV off, or 0.43 without Cr on BN, which was 2.2 eV too low. Three more were stopped unfinished.", "properties": {"electron barrier": {"bar": "missed, with an error in a change of substrate of 0.63 eV, against a bar of 0.40 and 1.31 for predicting no change", "least_change_taken_as_resolved": "0.65 eV"}, "hole barrier": {"bar": "missed, with an error in a change of substrate of 0.80 eV, against a bar of 0.40 and 1.71 for predicting no change", "least_change_taken_as_resolved": "0.8 eV"}}, "failed": {"a barrier's change between two metals on one substrate": "an error of 0.44 eV, against a bar of 0.40 and 0.38 for predicting no change", "work of separation": "an error in a change of 1.04 J/m², against a bar of 0.45 and 0.54 for predicting no change"}}, "known_limit": "Against measurements of liquid metals on crystals with a gap, this method's works of separation did worse than predicting no change. They are those of ideal, clean faces, and can be many times the measured ones, above all on diamond, SiC and nitrides.", "warnings": ["Nothing tests how far the two crystals would react in time, or whether this interface could be grown. Other faces, endings or oxygen contents can give very different values."], "caution": "Some of these results are doubtful; see the notes after them.", "substrate": {"formula": "Ca3WO6", "space_group": "P2_1/c", "lattice_lengths_A": [5.518, 5.811, 9.664], "face": "(10-1)", "cells_in_the_ending": 1, "outer_planes_before_relaxing": "O₂, O at 0.5 Å, Ca₃W at 1.2 Å, O₂ at 2.0 Å", "on_the_relaxed_bare_face": "each element's outermost atom lies at a depth of 0.0 Å for O, 0.6 Å for Ca and 1.0 Å for W", "hse06_gap_eV": 4.62, "r2scan_rvv10_gap_without_spin_orbit_coupling_eV": 3.63, "spin_orbit_coupling_included": true, "bare_ionisation_energy_eV": 7.21, "bare_electron_affinity_eV": 2.59}, "film": {"formula": "LaCu2", "space_group": "P6/mmm", "lattice_lengths_A": [4.283, 4.283, 3.848], "face": "(10-11)", "cells_in_the_ending": 1, "outer_planes_before_relaxing": "Cu, La at 0.4 Å, Cu at 0.9 Å, Cu at 2.7 Å", "on_the_relaxed_bare_face": "each element's outermost atom lies at a depth of 0.0 Å for Cu and 0.3 Å for La", "note": "The lattice lengths are the unstrained crystal's, and the bare levels the strained film's.", "bare_work_function_eV": 3.2}, "fit": "4 cells of LaCu₂(10-11) on 2 of Ca₃WO₆(10-1), with [11-2-3] along [010], in 92.6 Å² and 200 atoms; the film is strained by +2.6% and −1.4% in the plane and −0.5% along its normal", "values": {"electron_barrier_eV": 0.47, "hole_barrier_eV": 4.15, "work_of_separation_J_per_m2": 1.35, "shortest_distance_across_A": 1.98, "interface_dipole_eV": 0.14}, "standard_errors": {}, "definitions": {"electron_barrier_eV": "The substrate's conduction edge less the Fermi level.", "hole_barrier_eV": "The Fermi level less the substrate's valence edge.", "work_of_separation_J_per_m2": "The energy to part the interface into two relaxed slabs, with the film still strained.", "shortest_distance_across_A": "The shortest distance between an atom of the substrate and one of the film.", "interface_dipole_eV": "How far joining raises the film's levels against the substrate's, from where a common vacuum level puts them."}, "search": ["the learned potential PET-MAD, with D3's dispersion, relaxed 64 placings of 2 pairs of endings, and has a work of separation of 1.47 J/m² for this one", "Ca₃WO₆ ends, before relaxing and in one cell of its face, in O₂, O at 0.5 Å, Ca₃W at 1.2 Å, O₂ at 2.0 Å", "LaCu₂ ends, before relaxing and in one cell of its face, in Cu, La at 0.4 Å, Cu at 0.9 Å, Cu at 2.7 Å"], "other_endings": ["in the same DFT with Ca₃WO₆ ending in O, O₂ at 0.8 Å, Ca₃W at 1.6 Å, O₂ at 2.3 Å (the cut goes through a plane of O₂, and leaves it partly filled, with O), which ranks 0.09 J/m² behind: electron barrier 0.31 eV, hole barrier 4.30 eV, dipole +0.00 eV and work of separation 1.37 J/m², with a bare ionisation energy of 7.51 eV for Ca₃WO₆ and Cu–O nearest across (its joined cell's furthest atom, of Cu, moved 0.68 Å; less sure, for charge in r²SCAN's own bands)"], "bonding": "shortest distance across 1.98 Å (Cu–O, the film's atom first); contacts within 1.17 times their covalent radii and 0.7 Å of both atoms' shortest: Cu–O 1.1 per nm² at 1.98 Å, La–O 7.6 per nm² at 2.31–2.44 Å, Cu–W 2.2 per nm² at 2.54–3.23 Å, Cu–Ca 7.6 per nm² at 3.08–3.43 Å", "structure": {"cell_A": [[5.811, 0.0, 0.0], [0.0, 15.934, 0.0], [0.0, 0.0, 44.8]], "symbols": "O O O Ca Ca W Ca O O O O O O Ca Ca W Ca O O O O O O Ca Ca W Ca O O O O O O Ca Ca W Ca O O O O O O Ca Ca W Ca O O O O O O Ca Ca W Ca O O O O O O Ca Ca W Ca O O O O O O Ca Ca W Ca O O O O O O Ca Ca W Ca O O O O O O Ca Ca W Ca O O O O O O Ca Ca W Ca O O O O O O Ca Ca W Ca O O O O O O Ca Ca W Ca O O O O O O Ca Ca W Ca O O O Cu La Cu Cu La Cu Cu La Cu Cu La Cu Cu La Cu Cu La Cu Cu La Cu Cu La Cu Cu La Cu Cu La Cu Cu La Cu Cu La Cu Cu La Cu Cu La Cu Cu La Cu Cu La Cu Cu La Cu Cu La Cu Cu La Cu Cu La Cu", "substrate_atoms": 140, "positions_from_the_learned_potential_A": [[2.37, 0.06, 6.88], [1.77, 3.93, 7.09], [5.52, 5.63, 7.07], [3.1, 1.99, 7.63], [0.33, 7.88, 7.55], [0.11, 4.01, 7.87], [3.14, 6.05, 7.52], [5.46, 2.25, 7.48], [4.14, 4.22, 8.68], [4.17, 7.49, 9.11], [0.8, 4.11, 9.56], [1.39, 7.25, 9.58], [2.54, 1.68, 9.86], [5.48, 5.97, 10.5], [2.9, 3.92, 10.53], [2.93, 7.86, 10.5], [0.38, 1.93, 10.81], [3.23, 6.09, 11.21], [4.5, 0.53, 11.52], [4.76, 3.48, 11.77], [1.89, 0.33, 12.12], [1.6, 3.34, 12.39], [0.31, 5.71, 12.67], [3.25, 1.88, 13.22], [0.0, 7.9, 13.31], [0.0, 3.92, 13.31], [2.56, 5.96, 13.4], [5.5, 2.12, 13.95], [4.21, 4.49, 14.23], [3.92, 7.5, 14.5], [1.02, 4.33, 14.88], [1.3, 7.34, 15.15], [2.59, 1.74, 15.43], [5.46, 5.88, 15.98], [2.91, 3.93, 16.07], [2.91, 7.92, 16.07], [0.35, 1.99, 16.16], [3.22, 6.13, 16.71], [4.51, 0.52, 16.98], [4.8, 3.54, 17.26], [1.89, 0.36, 17.64], [1.6, 3.38, 17.91], [0.31, 5.74, 18.19], [3.25, 1.91, 18.73], [0.0, 7.93, 18.83], [0.0, 3.95, 18.83], [2.56, 5.99, 18.92], [5.5, 2.16, 19.47], [4.21, 4.52, 19.74], [3.92, 7.54, 20.01], [1.03, 4.37, 20.42], [1.35, 7.37, 20.76], [2.61, 1.77, 20.97], [5.53, 5.92, 21.5], [2.95, 3.97, 21.58], [2.98, 7.92, 21.61], [0.33, 1.92, 21.67], [3.32, 6.12, 22.28], [4.47, 0.49, 22.56], [4.82, 3.46, 22.85], [1.85, 0.29, 23.18], [1.69, 3.28, 23.4], [0.62, 5.74, 23.83], [3.3, 1.91, 24.32], [5.65, 15.78, 24.43], [0.2, 3.95, 24.29], [2.92, 6.24, 24.54], [5.59, 2.07, 24.99], [4.48, 4.59, 25.26], [4.51, 7.51, 25.91], [2.37, 8.03, 6.88], [1.77, 11.9, 7.09], [5.52, 13.6, 7.07], [3.1, 9.96, 7.63], [0.33, 15.85, 7.55], [0.11, 11.97, 7.87], [3.14, 14.02, 7.52], [5.46, 10.22, 7.48], [4.14, 12.19, 8.68], [4.17, 15.45, 9.11], [0.8, 12.08, 9.56], [1.39, 15.22, 9.58], [2.54, 9.65, 9.86], [5.48, 13.93, 10.5], [2.9, 11.89, 10.53], [2.93, 15.83, 10.5], [0.38, 9.9, 10.81], [3.23, 14.06, 11.21], [4.5, 8.5, 11.52], [4.76, 11.45, 11.77], [1.89, 8.3, 12.12], [1.6, 11.31, 12.39], [0.31, 13.67, 12.67], [3.25, 9.84, 13.22], [0.0, 15.87, 13.31], [0.0, 11.88, 13.31], [2.56, 13.92, 13.4], [5.5, 10.09, 13.95], [4.21, 12.46, 14.23], [3.92, 15.47, 14.5], [1.02, 12.3, 14.88], [1.3, 15.31, 15.15], [2.59, 9.71, 15.43], [5.46, 13.84, 15.98], [2.91, 11.9, 16.07], [2.91, 15.88, 16.07], [0.35, 9.96, 16.16], [3.22, 14.09, 16.71], [4.51, 8.49, 16.98], [4.8, 11.5, 17.26], [1.89, 8.33, 17.64], [1.6, 11.34, 17.91], [0.31, 13.71, 18.19], [3.25, 9.88, 18.73], [0.0, 15.9, 18.83], [0.0, 11.92, 18.83], [2.56, 13.96, 18.92], [5.5, 10.13, 19.47], [4.21, 12.49, 19.74], [3.92, 15.5, 20.01], [0.98, 12.33, 20.42], [1.26, 15.4, 20.68], [2.62, 9.71, 21.05], [5.41, 13.91, 21.39], [2.87, 11.93, 21.5], [2.88, 15.93, 21.57], [0.3, 10.03, 21.62], [3.18, 14.08, 22.09], [4.69, 8.38, 22.41], [4.65, 11.43, 22.74], [2.14, 8.3, 23.34], [1.42, 11.42, 23.39], [0.17, 13.71, 23.64], [3.07, 10.19, 24.23], [0.11, 8.01, 24.25], [5.65, 11.96, 24.32], [2.43, 14.04, 24.15], [5.27, 10.12, 24.92], [3.89, 12.44, 25.01], [3.69, 15.4, 25.53], [2.84, 6.82, 37.92], [5.64, 5.64, 37.72], [2.67, 4.49, 37.28], [0.9, 3.78, 35.64], [2.31, 6.63, 35.06], [5.14, 5.46, 34.72], [3.52, 4.82, 32.94], [4.92, 7.65, 32.49], [1.96, 6.49, 32.04], [0.13, 5.84, 30.34], [2.84, 4.65, 29.99], [4.3, 7.43, 29.46], [2.44, 6.45, 27.83], [4.87, 9.55, 27.15], [2.04, 4.28, 26.71], [4.29, 2.84, 37.92], [1.28, 1.65, 37.72], [4.12, 0.51, 37.28], [2.35, 15.73, 35.64], [3.76, 2.65, 35.06], [0.78, 1.47, 34.72], [4.97, 0.83, 32.94], [0.56, 3.66, 32.49], [3.41, 2.51, 32.04], [1.7, 1.92, 30.2], [4.63, 0.62, 29.97], [5.55, 3.5, 29.56], [3.45, 2.66, 28.05], [5.27, 5.72, 27.17], [3.02, 0.46, 27.11], [5.74, 14.79, 37.92], [2.74, 13.6, 37.72], [5.57, 12.46, 37.28], [3.8, 11.75, 35.64], [5.22, 14.6, 35.06], [2.24, 13.42, 34.72], [0.61, 12.78, 32.94], [2.01, 15.61, 32.49], [4.86, 14.46, 32.04], [3.36, 13.81, 30.23], [0.57, 12.7, 29.84], [1.92, 15.6, 29.26], [0.89, 14.81, 27.33], [0.44, 1.96, 27.18], [0.81, 12.54, 26.63], [1.38, 10.8, 37.92], [4.19, 9.62, 37.72], [1.21, 8.47, 37.28], [5.26, 7.76, 35.64], [0.86, 10.62, 35.06], [3.69, 9.44, 34.72], [2.06, 8.8, 32.94], [3.46, 11.63, 32.49], [0.51, 10.48, 32.04], [4.73, 9.76, 30.3], [1.7, 8.67, 29.88], [3.39, 11.51, 29.37], [2.0, 10.75, 27.58], [3.86, 13.58, 27.04], [1.85, 8.48, 26.88]], "relaxed_positions_A": [[2.37, 0.06, 6.88], [1.77, 3.93, 7.09], [5.52, 5.63, 7.07], [3.1, 1.99, 7.63], [0.33, 7.88, 7.55], [0.11, 4.01, 7.87], [3.14, 6.05, 7.52], [5.46, 2.25, 7.48], [4.14, 4.22, 8.68], [4.17, 7.49, 9.11], [0.8, 4.11, 9.56], [1.39, 7.25, 9.58], [2.54, 1.68, 9.86], [5.48, 5.97, 10.5], [2.9, 3.92, 10.53], [2.93, 7.86, 10.5], [0.38, 1.93, 10.81], [3.23, 6.09, 11.21], [4.5, 0.53, 11.52], [4.76, 3.48, 11.77], [1.89, 0.33, 12.12], [1.6, 3.34, 12.39], [0.31, 5.71, 12.67], [3.25, 1.88, 13.22], [0.0, 7.9, 13.31], [0.0, 3.92, 13.31], [2.56, 5.96, 13.4], [5.5, 2.12, 13.95], [4.21, 4.49, 14.23], [3.92, 7.5, 14.5], [1.02, 4.33, 14.88], [1.3, 7.34, 15.15], [2.59, 1.74, 15.43], [5.46, 5.88, 15.98], [2.91, 3.93, 16.07], [2.91, 7.92, 16.07], [0.35, 1.99, 16.16], [3.22, 6.13, 16.71], [4.51, 0.52, 16.98], [4.8, 3.54, 17.26], [1.89, 0.36, 17.64], [1.6, 3.38, 17.91], [0.31, 5.74, 18.19], [3.25, 1.91, 18.73], [0.0, 7.93, 18.83], [0.0, 3.95, 18.83], [2.56, 5.99, 18.92], [5.5, 2.16, 19.47], [4.21, 4.52, 19.74], [3.92, 7.54, 20.01], [1.02, 4.38, 20.39], [1.36, 7.35, 20.72], [2.59, 1.77, 20.95], [5.5, 5.96, 21.49], [2.92, 3.97, 21.61], [2.97, 7.94, 21.62], [0.32, 1.87, 21.69], [3.29, 6.13, 22.27], [4.45, 0.48, 22.56], [4.78, 3.4, 22.82], [1.82, 0.31, 23.15], [1.69, 3.3, 23.43], [0.6, 5.73, 23.81], [3.28, 1.88, 24.35], [5.62, 15.78, 24.46], [0.12, 3.97, 24.22], [2.88, 6.26, 24.54], [5.56, 2.09, 24.96], [4.41, 4.62, 25.17], [4.44, 7.49, 25.89], [2.37, 8.03, 6.88], [1.77, 11.9, 7.09], [5.52, 13.6, 7.07], [3.1, 9.96, 7.63], [0.33, 15.85, 7.55], [0.11, 11.97, 7.87], [3.14, 14.02, 7.52], [5.46, 10.22, 7.48], [4.14, 12.19, 8.68], [4.17, 15.45, 9.11], [0.8, 12.08, 9.56], [1.39, 15.22, 9.58], [2.54, 9.65, 9.86], [5.48, 13.93, 10.5], [2.9, 11.89, 10.53], [2.93, 15.83, 10.5], [0.38, 9.9, 10.81], [3.23, 14.06, 11.21], [4.5, 8.5, 11.52], [4.76, 11.45, 11.77], [1.89, 8.3, 12.12], [1.6, 11.31, 12.39], [0.31, 13.67, 12.67], [3.25, 9.84, 13.22], [0.0, 15.87, 13.31], [0.0, 11.88, 13.31], [2.56, 13.92, 13.4], [5.5, 10.09, 13.95], [4.21, 12.46, 14.23], [3.92, 15.47, 14.5], [1.02, 12.3, 14.88], [1.3, 15.31, 15.15], [2.59, 9.71, 15.43], [5.46, 13.84, 15.98], [2.91, 11.9, 16.07], [2.91, 15.88, 16.07], [0.35, 9.96, 16.16], [3.22, 14.09, 16.71], [4.51, 8.49, 16.98], [4.8, 11.5, 17.26], [1.89, 8.33, 17.64], [1.6, 11.34, 17.91], [0.31, 13.71, 18.19], [3.25, 9.88, 18.73], [0.0, 15.9, 18.83], [0.0, 11.92, 18.83], [2.56, 13.96, 18.92], [5.5, 10.13, 19.47], [4.21, 12.49, 19.74], [3.92, 15.5, 20.01], [1.0, 12.34, 20.39], [1.25, 15.39, 20.65], [2.62, 9.71, 21.0], [5.41, 13.88, 21.44], [2.88, 11.91, 21.55], [2.87, 15.92, 21.57], [0.29, 10.06, 21.67], [3.16, 14.09, 22.08], [4.69, 8.35, 22.39], [4.65, 11.43, 22.76], [2.11, 8.36, 23.3], [1.43, 11.43, 23.35], [0.17, 13.73, 23.66], [3.03, 10.28, 24.33], [0.08, 8.02, 24.28], [5.66, 11.99, 24.38], [2.42, 14.04, 24.17], [5.28, 10.13, 24.96], [3.9, 12.51, 25.0], [3.64, 15.48, 25.52], [2.75, 6.81, 38.01], [5.55, 5.62, 37.81], [2.58, 4.48, 37.36], [0.81, 3.77, 35.73], [2.22, 6.62, 35.14], [5.05, 5.44, 34.8], [3.42, 4.8, 33.02], [4.83, 7.63, 32.57], [1.87, 6.48, 32.13], [0.11, 5.84, 30.37], [2.86, 4.65, 30.02], [4.28, 7.42, 29.52], [2.39, 6.48, 27.9], [4.87, 9.51, 27.18], [2.06, 4.3, 26.77], [4.2, 2.82, 38.01], [1.19, 1.64, 37.81], [4.03, 0.49, 37.36], [2.26, 15.72, 35.73], [3.67, 2.64, 35.14], [0.69, 1.46, 34.8], [4.88, 0.82, 33.02], [0.47, 3.65, 32.57], [3.32, 2.5, 32.13], [1.64, 1.91, 30.3], [4.59, 0.66, 30.01], [5.58, 3.5, 29.58], [3.47, 2.67, 28.01], [5.2, 5.69, 27.13], [2.94, 0.48, 27.11], [5.65, 14.77, 38.01], [2.65, 13.59, 37.81], [5.48, 12.44, 37.36], [3.71, 11.73, 35.73], [5.12, 14.59, 35.14], [2.15, 13.41, 34.8], [0.52, 12.77, 33.02], [1.92, 15.6, 32.57], [4.77, 14.45, 32.13], [3.29, 13.82, 30.29], [0.47, 12.68, 29.89], [1.9, 15.64, 29.31], [0.88, 14.8, 27.39], [0.43, 2.01, 27.16], [0.82, 12.52, 26.66], [1.29, 10.79, 38.01], [4.1, 9.61, 37.81], [1.12, 8.46, 37.36], [5.17, 7.75, 35.73], [0.77, 10.6, 35.14], [3.6, 9.43, 34.8], [1.97, 8.79, 33.02], [3.37, 11.62, 32.57], [0.41, 10.47, 32.13], [4.65, 9.75, 30.36], [1.66, 8.67, 29.93], [3.32, 11.52, 29.42], [2.02, 10.75, 27.58], [3.82, 13.6, 27.07], [1.91, 8.49, 26.88]], "largest_force_eV_per_A": 0.027}, "notes_on_the_results": {"warnings": ["The joined cell has rearranged, moving an atom of Cu in LaCu₂ by 1.3 Å, and another search could end elsewhere."]}, "run_times": ["structure search with the learned potential PET-MAD and D3 (200 atoms): 805 s on 16 vCPUs (AMD EPYC).", "r²SCAN+rVV10 potentials and edges of a bulk crystal in our DFT code (20 atoms): 10 s on 16 vCPUs (Intel Xeon).", "HSE06 band edges of a bulk crystal in our DFT code (20 atoms): 14 s on 60 vCPUs (Intel Xeon).", "r²SCAN+rVV10 relaxation of a slab in our DFT code, 5 runs (60 to 200 atoms): 207 to 4,066 s each on 16 vCPUs (AMD EPYC, Intel Xeon).", "r²SCAN+rVV10 single point of a slab in our DFT code, 2 runs (200 atoms): 332 to 603 s each on 60 vCPUs (Intel Xeon).", "r²SCAN+rVV10 single point of a slab in our DFT code, 3 runs (60 to 140 atoms): 56 to 201 s each on 16 vCPUs (AMD EPYC)."]}